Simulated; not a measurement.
{"material": "amorphous Si₅₆La₃₀Al₁₄ oxide", "family": "silicate, aluminate and oxynitride glasses", "design": {"Al": 14, "Mg": 0, "Sr": 0, "La": 30, "Y": 0, "Sc": 0, "Ta": 0, "Ti": 0, "nitrogen": 0}, "nominal_atomic_percent": {"Si": 20.14, "La": 10.79, "Al": 5.04, "O": 64.03}, "method": "One small cell of this glass, which a learned potential quenched from the melt. r²SCAN in the DFT code relaxed the atoms without spin, in a cell whose volume the potential had set, and HSE06 was run on the result. A gap lies between a cell's highest filled and lowest empty levels at Γ, so tail and defect states count. The formation energy is from the elements' crystals and O₂ and N₂ molecules, with no correction. The quench is many orders of magnitude faster than any real melt's, and the glass has no hydrogen or pores, so a deposited film may be denser or lighter. This composition may crystallise or unmix when it is really melted.", "check_against_measurements": "None of these values has been checked against measurements.", "atoms_in_the_cell": {"Al": 4, "La": 8, "O": 50, "Si": 16}, "shows_crystalline_order": false, "formation_energy_ev_per_atom": -3.226, "r2scan_gap_ev": 4.48, "hse06_gap_ev": 5.991, "relaxation": {"converged": true, "steps": 7, "energy_change_ev": -0.081, "largest_force_left_ev_per_angstrom": 0.056}, "structure_from_the_learned_potential": {"cubic_cell_side_angstrom": 10.444, "positions_angstrom": {"Al": [[8.412, 5.403, 5.907], [5.438, 0.767, 5.417], [3.038, 7.301, 6.996], [4.008, 9.885, 0.551]], "La": [[3.285, 6.232, 2.827], [0.391, 7.147, 4.994], [6.501, 0.315, 8.93], [2.441, 3.516, 9.91], [5.657, 4.701, 8.429], [9.216, 0.867, 4.364], [9.12, 3.165, 0.364], [7.452, 6.751, 2.493]], "O": [[7.539, 0.44, 2.912], [3.503, 7.516, 5.19], [7.129, 6.778, 8.255], [4.711, 0.788, 7.039], [2.042, 0.239, 7.465], [7.838, 1.159, 0.315], [3.777, 6.471, 8.614], [2.228, 5.745, 6.462], [1.561, 7.981, 2.867], [8.424, 7.171, 6.045], [2.783, 5.68, 0.493], [3.965, 0.183, 9.373], [5.385, 7.35, 3.479], [5.64, 0.001, 0.969], [2.816, 0.265, 1.461], [7.045, 1.546, 5.706], [1.655, 7.607, 9.508], [9.7, 2.939, 3.237], [3.25, 3.922, 4.867], [1.079, 2.204, 0.925], [3.557, 3.783, 7.65], [9.839, 5.041, 6.807], [10.429, 8.727, 0.726], [1.28, 3.233, 6.471], [8.838, 5.327, 4.223], [0.002, 9.44, 8.616], [10.368, 9.971, 5.905], [0.174, 3.453, 8.874], [5.891, 7.302, 6.116], [4.608, 1.759, 4.297], [4.796, 3.592, 10.372], [6.307, 2.528, 1.834], [9.482, 8.347, 3.242], [9.577, 7.003, 9.32], [3.817, 3.473, 2.369], [6.947, 2.509, 8.21], [5.721, 5.155, 1.963], [1.418, 8.135, 6.854], [7.814, 4.924, 9.767], [7.304, 9.297, 7.421], [7.433, 7.404, 0.368], [7.16, 4.248, 6.337], [3.85, 8.117, 0.466], [9.33, 5.044, 1.747], [3.901, 8.77, 7.527], [2.067, 1.891, 3.431], [9.2, 2.524, 6.714], [5.395, 9.585, 4.881], [0.907, 5.221, 3.573], [0.447, 0.049, 2.56]], "Si": [[3.076, 7.002, 9.999], [0.176, 8.201, 9.661], [5.028, 8.04, 4.911], [7.208, 7.788, 6.945], [2.616, 4.186, 6.373], [1.609, 1.132, 2.04], [10.36, 3.588, 7.272], [9.915, 4.542, 3.197], [6.813, 0.963, 1.602], [0.291, 8.831, 2.318], [3.596, 10.305, 7.795], [5.235, 3.705, 1.505], [0.812, 9.621, 7.187], [7.554, 2.692, 6.73], [3.441, 2.687, 3.794], [8.049, 6.527, 9.631]]}}, "structure_relaxed_by_dft": {"cubic_cell_side_angstrom": 10.444, "positions_angstrom": {"Al": [[8.407, 5.402, 5.896], [5.442, 0.756, 5.413], [3.025, 7.289, 6.997], [4.016, 9.872, 0.561]], "La": [[3.279, 6.272, 2.811], [0.37, 7.187, 4.973], [6.505, 0.288, 8.957], [2.428, 3.514, 9.908], [5.654, 4.702, 8.438], [9.23, 0.895, 4.352], [9.111, 3.173, 0.386], [7.455, 6.802, 2.487]], "O": [[7.519, 0.439, 2.933], [3.482, 7.517, 5.179], [7.115, 6.766, 8.262], [4.711, 0.769, 7.033], [2.05, 0.205, 7.496], [7.854, 1.143, 0.339], [3.773, 6.447, 8.63], [2.252, 5.719, 6.477], [1.552, 8.019, 2.856], [8.402, 7.171, 6.045], [2.764, 5.687, 0.506], [4.017, 0.123, 9.362], [5.352, 7.355, 3.477], [5.647, 0.006, 0.969], [2.817, 0.282, 1.433], [7.053, 1.543, 5.711], [1.669, 7.638, 9.528], [9.694, 2.973, 3.286], [3.247, 3.886, 4.878], [1.076, 2.233, 0.939], [3.575, 3.744, 7.639], [9.836, 5.049, 6.799], [10.39, 8.701, 0.726], [1.273, 3.234, 6.483], [8.845, 5.384, 4.205], [10.426, 9.431, 8.615], [10.354, 9.984, 5.927], [0.173, 3.485, 8.879], [5.871, 7.271, 6.115], [4.615, 1.736, 4.267], [4.791, 3.579, 10.368], [6.32, 2.54, 1.824], [9.473, 8.383, 3.237], [9.59, 6.986, 9.284], [3.839, 3.482, 2.374], [6.939, 2.501, 8.22], [5.732, 5.176, 1.901], [1.409, 8.126, 6.863], [7.826, 4.92, 9.764], [7.288, 9.281, 7.417], [7.483, 7.415, 0.355], [7.163, 4.238, 6.347], [3.848, 8.099, 0.491], [9.341, 5.048, 1.74], [3.912, 8.744, 7.511], [2.077, 1.894, 3.419], [9.198, 2.53, 6.73], [5.409, 9.567, 4.893], [0.914, 5.256, 3.564], [0.439, 0.072, 2.531]], "Si": [[3.078, 6.996, 10.006], [0.166, 8.192, 9.658], [5.006, 8.032, 4.919], [7.184, 7.777, 6.949], [2.622, 4.16, 6.379], [1.616, 1.143, 2.032], [10.358, 3.605, 7.281], [9.925, 4.574, 3.196], [6.818, 0.963, 1.612], [0.274, 8.85, 2.304], [3.614, 10.274, 7.79], [5.25, 3.713, 1.496], [0.807, 9.61, 7.195], [7.553, 2.682, 6.743], [3.452, 2.68, 3.783], [8.069, 6.52, 9.617]]}}, "run_times": ["a learned potential's quench at 7 K/ps in LAMMPS, 4 melts to a run, 4 runs (398 to 403 atoms): 3,530 to 3,688 s each on 4 vCPUs (AMD EPYC).", "a learned potential's quench of 6 small cells in LAMMPS (78 atoms): 297 s on 4 vCPUs (AMD EPYC).", "r²SCAN relaxation, 6 runs (78 to 83 atoms): 19 to 92 s each on 16 vCPUs (AMD EPYC, Intel Xeon).", "r²SCAN single point, 6 runs (78 to 83 atoms): 6 to 11 s each on 16 vCPUs (AMD EPYC, Intel Xeon).", "HSE06 single point, 6 runs (78 to 83 atoms): 13 to 23 s each on 16 vCPUs (AMD EPYC, Intel Xeon)."]}